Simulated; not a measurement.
{"formula": "Ba3UZrS6", "space_group": "R-3c", "property": "Bader charges", "method": {"name": "r²SCAN+rVV10, with Bader's analysis of the density", "program": "our DFT code", "known_error": "In our tests on over 100 crystals, our DFT code's and VASP's mean charges of an element differed by 0.01 e in the median, and by about 0.3 e at most, in perchlorates, where our DFT code's match a calculation with all the electrons."}, "notes": ["A Bader charge is not an oxidation state: in a salt it's usually smaller, and in an alloy it also counts how the atoms share the space.", "Our own script averages the atoms' charges, and gives any maximum of the density on a bond between two like atoms of a non-metal or metalloid to those atoms.", "The values leave out spin–orbit coupling.", "The remaining notes are on the crystal's structure and ground state.", "A partly filled 5f shell has several states in r²SCAN, and a calculation can end in one that is up to 0.1 eV per atom above the lowest, with another gap and another ranking of the magnetic orders.", "The ground state's moments on uranium are the spins alone, without the orbital moments that spin–orbit coupling brings. The real moments on uranium, and their order, may be quite different, or they may vanish.", "r²SCAN puts the filled 5f levels of uranium too high and the empty ones too low, so the real gap may be much wider than r²SCAN's.", "r²SCAN+rVV10 can choose the wrong magnetic order, or give one to a crystal that really has none."], "caution": "The crystal's structure or ground state is in some doubt; see the notes after the results.", "structure": {"cell": {"a": 12.205, "c": 13.667}, "sites": [["Ba", "18e", 0.3745, 0, 0.25], ["U", "6a", 0, 0, 0.25], ["Zr", "6b", 0, 0, 0], ["S", "36f", 0.0252, 0.1828, 0.387]], "relaxed_in": "r²SCAN+rVV10", "starting_structure": "a guess, made by putting other elements into another crystal's structure, and relaxing or resizing it with learned potentials"}, "values": {"mean_charges_e": {"Ba": 1.47, "U": 1.78, "Zr": 1.92, "S": -1.35}, "mean_basin_volumes_Å3": {"Ba": 26.4, "U": 23.4, "Zr": 13.1, "S": 29.7}}, "ground_state": {"method": "r²SCAN+rVV10", "program": "our DFT code", "energy_above_hull_meV_per_atom": 0, "magnetic_order": "ferrimagnetic", "kind_of_order_is_decided_in_this_method": false}, "notes_on_the_results": {"notes": ["The remaining notes are on the crystal's structure and ground state.", "The magnetic order is undecided, since the states that were compared may fill their orbitals differently. Its opposed U moments are equal, as in an antiferromagnet, and it counts as ferrimagnetic only because the cell that was calculated lacks the symmetry that relates their sites in the structure that is given.", "In its magnetic order, a distortion shifts atoms by up to 0.02 Å, which is averaged out in the structure that is given.", "The ground state's band edges weren't searched for again with spin–orbit coupling, so its gap with that may be too wide."]}, "run_times": {"this_property": ["Our DFT code, r²SCAN+rVV10 single point with Bader charges (44 atoms, 45 k-points, spin-polarised): 14 min on 16 vCPUs (Intel Xeon)."]}}